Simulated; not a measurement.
{"series": "Pairs of an interstitial O with a defect on a site of Ga in crystalline InGaZnO4 with Ga and Zn ordered, at the charge -1", "what_changes": "the partner", "about": "These values are gathered from the members' own records, and the series may have further members that aren't given here. A pair of members is compared in the methods that have both. The methods disagree on it if two put it in opposite orders, each by more than any stated margin, and it's otherwise too close to tell if one is within that margin. Signs are counted likewise. A percentage is null where the mean size is within the margin. Agreement between methods doesn't show that they're right.", "quantities": [{"quantity": "the relaxation volume with the Fermi level tied to the valence band's edge, in Å³", "methods_and_checks": ["Plane-wave PAW DFT, from supercells' stresses, with each method on its own lattice. Against measurements, and as a share of their mean size, HSE06 missed the volumes of 12 dopants in Si, Ge, GaAs and diamond by 20% on average, the pressure shifts of 16 levels in Si, Ge, GaAs and InP by 19%, and the traceless dipoles of 6 defects in Si and diamond by 26%, with every clear sign right. Most of those levels' shifts are largely the band's own. No other host was checked, and so no oxide or nitride."], "members": [{"member": "Si on a site of Ga", "HSE06": 1.9, "DD-r²SCAN": 1.9, "r²SCAN": 1.7, "HSEsol": 2.0}, {"member": "Sn on a site of Ga", "HSE06": 18.0, "DD-r²SCAN": 17.1, "r²SCAN": 17.1}], "agreement": {"margin": 0.7, "all methods": {"on_each_member's_sign": {"agree": 2, "disagree": 0}, "on_each_pair's_order": {"agree": 1, "disagree": 0}}, "DD-r²SCAN against HSE06": {"on_each_member's_sign": {"agree": 2, "disagree": 0}, "on_each_pair's_order": {"agree": 1, "disagree": 0}, "mean_difference": -0.45, "mean_absolute_difference_as_percent_of_the_mean_size": 4.5, "mean_absolute_difference_in_changes_between_members_as_percent_of_their_mean_size": 5.6}, "r²SCAN against HSE06": {"on_each_member's_sign": {"agree": 2, "disagree": 0}, "on_each_pair's_order": {"agree": 1, "disagree": 0}, "mean_difference": -0.55, "mean_absolute_difference_as_percent_of_the_mean_size": 5.5, "mean_absolute_difference_in_changes_between_members_as_percent_of_their_mean_size": 4.3}}}]}